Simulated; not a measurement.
{"material": "Cc Cu₂SnS₃(010) on C2/m As₂Te₃(001)", "family": "junctions of semiconductors and insulators", "design": {"substrate": "As2Te3", "film": "Cu2SnS3", "fit": 1}, "method": "One abrupt interface between two stoichiometric slabs in vacuum, at 0 K, with the film strained to the substrate. Indices are on the axes of each space group's standard setting. Each crystal was relaxed beforehand in r²SCAN+rVV10 in VASP. The learned potential PET-MAD ranked its faces and endings, and with D3 chose the arrangement, and but for magnetic metals and some other magnets set the film's thinning and inner displacements and each slab's far face, which DFT holds as they are. r²SCAN+rVV10 in our DFT code (PAW, 480 eV, dipole correction) relaxed up to 6 Å on each side of the interface, and the same atoms of each slab alone, for up to three pairs of endings. The values are those of the pair with the highest work of separation less the cost of its two cuts, which is the potential's less what the bare slabs gain in DFT. Band edges are those of the unstrained bulk crystals in HSE06, plus any spin–orbit shift from r²SCAN in VASP, lined up by the atoms' potentials in each slab's middle, and followed to the interface along any field there.", "check_against_measurements": {"summary": "The valence offsets were compared with published measurements on 103 pairs, whatever face was measured, and the conduction offsets on 40, many of them derived from measured gaps. They were 0.91 and 0.93 eV off (root mean square). Half of the valence offsets were within 0.38 eV, but 19 missed by over 1 eV, and the worst by 3.9 eV. Sorted afterwards, those with a face that is said to be made neutral by a partly filled plane, or with a warning of a field, did no better than predicting no change, and those with a gap of over 6 eV were about 1.2 eV off. The work and the dipole are unchecked. About a fifth of the library was added after this comparison: most of its magnets, ordered alloys and semimetals, every crystal of over 24 atoms, and those with Pr, Nd or a noble gas.", "properties": {"valence offset": {"bar": "missed, with a mean error in a change of 0.92 eV, against a bar of 0.35 and 1.76 for predicting no change", "least_change_taken_as_resolved": "0.95 eV"}, "conduction offset": {"bar": "missed, with a mean error in a change of 0.70 eV, against a bar of 0.35 and 1.42 for predicting no change", "least_change_taken_as_resolved": "0.95 eV"}}}, "known_limit": "Our DFT code often warns that a k-mesh, which is shifted off Γ, lacks the crystal's symmetry. For 107 bulk crystals with that warning, the HSE06 gaps were within 0.1 eV of VASP's. Its effect on the slabs is untested.", "warnings": ["Spin–orbit coupling may close or invert As₂Te₃'s gap, which these edges don't allow for, so they may be out by a few tenths of an eV.", "Nothing tests how far the two crystals would react in time, or whether this interface could be grown. Other faces, endings or oxygen contents can give very different values."], "caution": "Some of these results are doubtful; see the notes after them.", "substrate": {"formula": "As2Te3", "space_group": "C2/m", "lattice_lengths_A": [14.653, 4.022, 10.022], "face": "(001)", "cells_in_the_ending": 1, "outer_planes_before_relaxing": "As, Te at 1.0 Å, Te at 1.5 Å, As at 3.0 Å", "on_the_relaxed_bare_face": "each element's outermost atom lies at a depth of 0.0 Å for As and 0.8 Å for Te", "hse06_gap_eV": 0.67, "r2scan_rvv10_gap_without_spin_orbit_coupling_eV": 0.57, "spin_orbit_coupling_included": true, "bare_ionisation_energy_eV": 4.89, "bare_electron_affinity_eV": 4.23}, "film": {"formula": "Cu2SnS3", "space_group": "Cc", "lattice_lengths_A": [6.613, 11.466, 6.634], "face": "(010)", "cells_in_the_ending": 1, "outer_planes_before_relaxing": "CuSnS₂, Cu₂S₂ at 1.9 Å", "on_the_relaxed_bare_face": "each element's outermost atom lies at a depth of 0.0 Å for S, 0.8 Å for Cu and 0.8 Å for Sn", "note": "The lattice lengths are the unstrained crystal's, and the bare levels the strained film's.", "hse06_gap_eV": 0.6, "r2scan_rvv10_gap_without_spin_orbit_coupling_eV": 0.04, "spin_orbit_coupling_included": true, "bare_ionisation_energy_eV": 5.65, "bare_electron_affinity_eV": 5.05}, "fit": "3 cells of Cu₂SnS₃(010) on 4 of As₂Te₃(001), with [101] along [1-10], in 117.9 Å² and 264 atoms; the film is strained by −0.1% and −4.8% in the plane and +2.8% along its normal", "values": {"valence_offset_eV": -0.48, "conduction_offset_eV": -0.54, "work_of_separation_J_per_m2": 0.4, "shortest_distance_across_A": 2.5, "interface_dipole_eV": 0.29, "alignment": "staggered (type II), with the lower conduction edge in Cu₂SnS₃ and the higher valence edge in As₂Te₃"}, "standard_errors": {}, "definitions": {"valence_offset_eV": "The film's valence edge less the substrate's.", "conduction_offset_eV": "The film's conduction edge less the substrate's.", "work_of_separation_J_per_m2": "The energy to part the interface into two relaxed slabs, with the film still strained.", "shortest_distance_across_A": "The shortest distance between an atom of the substrate and one of the film.", "interface_dipole_eV": "How far joining raises the film's levels against the substrate's, from where a common vacuum level puts them."}, "search": ["the learned potential PET-MAD, with D3's dispersion, relaxed 32 placings of 2 pairs of endings, and has a work of separation of 0.50 J/m² for this one", "As₂Te₃ ends, before relaxing and in one cell of its face, in As, Te at 1.0 Å, Te at 1.5 Å, As at 3.0 Å", "Cu₂SnS₃ ends, before relaxing and in one cell of its face, in CuSnS₂, Cu₂S₂ at 1.9 Å"], "other_endings": ["in the same DFT with Cu₂SnS₃ ending in CuS, CuSnS₂ at 2.0 Å (the cut goes through a plane of Cu₂S₂, and leaves it partly filled, with CuS), which ranks 0.20 J/m² behind: valence offset −0.41 eV, conduction offset −0.48 eV, dipole +0.48 eV and work of separation 0.30 J/m², with a bare ionisation energy of 5.79 eV for Cu₂SnS₃ and Cu–As nearest across (its joined cell's furthest atom, of Cu, moved 1.67 Å; less sure, for a rearranged joined cell)"], "bonding": "shortest distance across 2.50 Å (Cu–As, the film's atom first); contacts within 1.17 times their covalent radii and 0.7 Å of both atoms' shortest: Cu–As 0.8 per nm² at 2.50 Å, Sn–Te 0.8 per nm² at 2.84 Å, Sn–As 1.7 per nm² at 2.99–3.00 Å", "structure": {"cell_A": [[2.011, 7.327, 0.0], [-14.076, 7.327, 0.0], [0.0, 0.0, 67.2]], "symbols": "As Te Te As Te Te As Te Te As As Te Te As Te Te As Te Te As As Te Te As Te Te As Te Te As As Te Te As Te Te As Te Te As As Te Te As Te Te As Te Te As As Te Te As Te Te As Te Te As As Te Te As Te Te As Te Te As As Te Te As Te Te As Te Te As As Te Te As Te Te As Te Te As As Te Te As Te Te As Te Te As As Te Te As Te Te As Te Te As As Te Te As Te Te As Te Te As Cu S S Sn S Cu Cu S Sn S S Cu Cu S S Sn S Cu Cu S Sn S S Cu Cu S S Sn S Cu Cu S Sn S S Cu Cu S S Sn S Cu Cu S Sn S S Cu Cu S S Sn S Cu Cu S Sn S S Cu Cu S S Sn S Cu Cu S Sn S S Cu Cu S S Sn S Cu Cu S Sn S S Cu Cu S S Sn S Cu Cu S Sn S S Cu Cu S S Sn S Cu Cu S Sn S S Cu Cu S S Sn S Cu Cu S Sn S S Cu Cu S S Sn S Cu Cu S Sn S S Cu Cu S S Sn S Cu Cu S Sn S S Cu", "substrate_atoms": 120, "positions_from_the_learned_potential_A": [[-10.04, 6.98, 7.37], [-10.05, 9.43, 8.21], [-10.04, 13.23, 8.8], [-8.05, 8.63, 10.18], [-8.04, 11.13, 11.28], [-10.06, 7.62, 11.94], [-10.05, 10.15, 13.03], [-10.05, 12.77, 14.49], [-8.04, 9.25, 14.96], [-8.04, 11.68, 15.99], [-10.05, 7.87, 17.24], [-10.05, 10.3, 18.27], [-12.06, 6.78, 18.74], [-8.04, 9.4, 20.2], [-8.04, 11.93, 21.29], [-10.05, 8.43, 21.94], [-10.05, 10.96, 23.02], [-10.05, 13.58, 24.48], [-8.04, 10.06, 24.95], [-8.04, 12.49, 25.98], [-10.05, 8.68, 27.23], [-10.05, 11.11, 28.26], [-8.04, 7.59, 28.73], [-8.04, 10.21, 30.19], [-10.0, 5.36, 31.44], [-10.03, 9.2, 31.87], [-10.06, 11.79, 33.24], [-11.9, 7.06, 34.42], [-8.1, 10.83, 35.07], [-10.05, 6.12, 36.03], [-6.02, 6.98, 7.37], [-6.03, 9.43, 8.21], [-8.03, 5.91, 8.8], [-4.03, 8.63, 10.18], [-6.03, 3.81, 11.28], [-6.03, 7.62, 11.94], [-6.03, 10.15, 13.03], [-8.04, 5.44, 14.49], [-4.02, 9.25, 14.96], [-6.03, 4.35, 15.99], [-6.03, 7.87, 17.24], [-6.03, 10.3, 18.27], [-8.04, 6.78, 18.74], [-4.02, 9.4, 20.2], [-6.03, 4.61, 21.29], [-6.03, 8.43, 21.94], [-6.03, 10.96, 23.02], [-8.04, 6.25, 24.48], [-4.02, 10.06, 24.95], [-6.03, 5.16, 25.98], [-6.03, 8.68, 27.23], [-6.03, 11.11, 28.26], [-4.02, 7.59, 28.73], [-4.02, 10.21, 30.19], [-6.13, 5.41, 31.23], [-6.05, 9.19, 31.91], [-8.15, 4.37, 33.16], [-7.99, 7.04, 34.57], [-5.73, 3.63, 35.54], [-5.85, 6.26, 36.01], [-12.05, 14.3, 7.37], [0.0, 2.1, 8.21], [0.01, 5.91, 8.8], [-12.07, 8.63, 10.18], [-12.06, 11.13, 11.28], [-0.0, 0.3, 11.94], [-0.0, 2.82, 13.03], [-0.0, 5.44, 14.49], [-12.06, 9.25, 14.96], [-12.06, 11.68, 15.99], [-0.0, 0.54, 17.24], [-0.0, 2.98, 18.27], [0.0, 6.78, 18.74], [-12.06, 9.4, 20.2], [-12.06, 11.93, 21.29], [-0.0, 1.1, 21.94], [-0.0, 3.63, 23.02], [-0.0, 6.25, 24.48], [-12.06, 10.06, 24.95], [-12.06, 12.49, 25.98], [-0.0, 1.35, 27.23], [-0.0, 3.79, 28.26], [-12.06, 7.59, 28.73], [-12.06, 10.21, 30.19], [-11.99, 12.75, 31.2], [0.02, 1.87, 31.88], [0.07, 4.38, 33.02], [-0.02, 7.02, 34.4], [-12.28, 10.83, 34.98], [1.57, 5.86, 36.19], [-2.0, 6.98, 7.37], [-4.02, 2.1, 8.21], [-4.01, 5.91, 8.8], [-2.01, 1.3, 10.18], [-2.01, 3.81, 11.28], [-2.01, 7.62, 11.94], [-4.02, 2.82, 13.03], [-4.02, 5.44, 14.49], [-2.01, 1.92, 14.96], [-2.01, 4.35, 15.99], [-2.01, 7.87, 17.24], [-4.02, 2.98, 18.27], [-4.02, 6.78, 18.74], [-2.01, 2.07, 20.2], [-2.01, 4.61, 21.29], [-2.01, 8.43, 21.94], [-4.02, 3.63, 23.02], [-4.02, 6.25, 24.48], [-2.01, 2.73, 24.95], [-2.01, 5.16, 25.98], [-2.01, 8.68, 27.23], [-4.02, 3.79, 28.26], [0.0, 7.59, 28.73], [-2.01, 2.88, 30.19], [-2.08, 5.45, 31.19], [-2.01, 9.24, 31.89], [-3.96, 4.52, 32.82], [-4.03, 7.2, 34.21], [-1.99, 3.54, 34.74], [-2.13, 5.99, 35.66], [-9.06, 5.93, 59.16], [-8.53, 11.77, 59.79], [-9.58, 7.96, 59.83], [-7.69, 9.49, 59.66], [-11.31, 10.4, 57.87], [-5.61, 7.08, 57.86], [-4.57, 10.65, 57.85], [-6.31, 9.21, 57.62], [-8.61, 5.93, 55.93], [-8.43, 11.57, 55.88], [-9.49, 8.13, 55.81], [-7.62, 9.41, 55.81], [-4.61, 10.65, 53.87], [-6.48, 9.35, 53.84], [-11.45, 10.35, 53.77], [-5.58, 7.14, 53.74], [-9.33, 7.98, 52.04], [-7.66, 9.5, 51.9], [-2.64, 8.27, 51.88], [-8.33, 11.65, 51.75], [-10.61, 8.36, 50.05], [-6.42, 9.13, 50.01], [-11.51, 10.57, 49.94], [-9.64, 11.87, 49.9], [-8.64, 5.77, 47.98], [-8.49, 11.79, 47.95], [-9.44, 7.91, 47.88], [-7.59, 9.58, 47.85], [-11.35, 10.43, 46.14], [-5.65, 7.05, 46.01], [-4.65, 10.72, 45.98], [-6.32, 9.2, 45.85], [-8.6, 5.92, 44.15], [-8.44, 11.57, 44.12], [-9.5, 8.13, 44.05], [-7.63, 9.43, 44.01], [-4.55, 10.63, 42.01], [-6.44, 9.36, 42.08], [-11.45, 10.34, 42.03], [-5.56, 7.15, 41.92], [-9.36, 8.06, 40.26], [-7.57, 9.42, 40.08], [-2.6, 8.26, 39.93], [-8.28, 11.61, 40.06], [-10.45, 8.32, 38.02], [-6.61, 9.15, 38.05], [-11.4, 10.6, 38.18], [-9.94, 12.18, 38.69], [-13.08, 10.82, 59.16], [-0.48, 2.0, 59.79], [0.48, 5.52, 59.83], [-11.71, 14.37, 59.66], [-1.25, 7.96, 57.87], [-9.63, 11.96, 57.86], [-10.6, 8.21, 57.85], [-12.34, 6.77, 57.62], [-12.63, 10.81, 55.93], [-0.39, 1.8, 55.88], [0.56, 5.69, 55.81], [-11.64, 14.3, 55.81], [-10.65, 8.21, 53.87], [-12.51, 6.9, 53.84], [-1.4, 7.91, 53.77], [-9.6, 12.02, 53.74], [0.72, 5.54, 52.04], [-11.68, 14.38, 51.9], [-8.67, 5.83, 51.88], [-0.29, 1.88, 51.75], [-0.55, 5.92, 50.05], [-12.46, 6.69, 50.01], [-1.45, 8.13, 49.94], [-1.6, 2.1, 49.9], [-12.66, 10.65, 47.98], [-0.44, 2.02, 47.95], [0.61, 5.47, 47.88], [-13.63, 7.14, 47.85], [-1.29, 7.98, 46.14], [-9.67, 11.94, 46.01], [-10.68, 8.27, 45.98], [-12.36, 6.76, 45.85], [-12.62, 10.8, 44.15], [-0.39, 1.81, 44.12], [0.56, 5.68, 44.05], [-11.65, 14.31, 44.01], [-10.63, 8.21, 42.07], [-12.47, 6.91, 42.12], [-1.43, 7.93, 41.97], [-9.62, 12.02, 41.97], [0.76, 5.55, 40.32], [-11.59, 14.32, 40.14], [-8.75, 5.92, 40.25], [-0.18, 1.85, 40.06], [-0.4, 5.76, 38.18], [-12.5, 6.91, 38.21], [-1.35, 8.03, 38.09], [-1.9, 2.21, 38.71], [-3.02, 8.38, 59.16], [-4.51, 6.88, 59.79], [-5.55, 3.08, 59.83], [-3.67, 4.6, 59.66], [-7.28, 5.52, 57.87], [-1.59, 2.2, 57.86], [-0.55, 5.77, 57.85], [-2.29, 4.33, 57.62], [-2.57, 8.37, 55.93], [-4.41, 6.68, 55.88], [-5.47, 3.25, 55.81], [-3.6, 4.53, 55.81], [-0.59, 5.77, 53.87], [-2.45, 4.46, 53.84], [-7.43, 5.47, 53.77], [-1.56, 2.26, 53.74], [-5.31, 3.1, 52.04], [-3.64, 4.61, 51.9], [-12.69, 10.72, 51.88], [-4.31, 6.76, 51.75], [-6.59, 3.48, 50.05], [-2.4, 4.25, 50.01], [-7.49, 5.68, 49.94], [-5.62, 6.99, 49.9], [-2.6, 8.21, 47.98], [-4.47, 6.9, 47.95], [-5.42, 3.03, 47.88], [-3.57, 4.7, 47.85], [-7.32, 5.54, 46.14], [-1.63, 2.17, 46.01], [-0.63, 5.83, 45.98], [-2.3, 4.32, 45.85], [-2.57, 8.36, 44.15], [-4.41, 6.69, 44.12], [-5.47, 3.24, 44.05], [-3.61, 4.54, 44.01], [-0.62, 5.78, 42.08], [-2.48, 4.47, 42.07], [-7.39, 5.45, 42.03], [-1.58, 2.27, 41.95], [-5.35, 3.08, 40.11], [-3.61, 4.55, 40.06], [-12.61, 10.75, 40.04], [-4.3, 6.72, 39.93], [-4.79, 10.69, 38.15], [-2.37, 4.29, 38.2], [-7.71, 5.6, 38.27], [-5.98, 7.04, 38.44]], "relaxed_positions_A": [[-10.04, 6.98, 7.37], [-10.05, 9.43, 8.21], [-10.04, 13.23, 8.8], [-8.05, 8.63, 10.18], [-8.04, 11.13, 11.28], [-10.06, 7.62, 11.94], [-10.05, 10.15, 13.03], [-10.05, 12.77, 14.49], [-8.04, 9.25, 14.96], [-8.04, 11.68, 15.99], [-10.05, 7.87, 17.24], [-10.05, 10.3, 18.27], [-12.06, 6.78, 18.74], [-8.04, 9.4, 20.2], [-8.04, 11.93, 21.29], [-10.05, 8.43, 21.94], [-10.05, 10.96, 23.02], [-10.05, 13.58, 24.48], [-8.04, 10.06, 24.95], [-8.04, 12.49, 25.98], [-10.05, 8.68, 27.23], [-10.05, 11.11, 28.26], [-8.04, 7.59, 28.73], [-8.04, 10.21, 30.19], [-9.99, 5.37, 31.44], [-10.05, 9.21, 31.92], [-10.05, 11.73, 33.18], [-11.96, 7.05, 34.47], [-8.07, 10.81, 35.04], [-10.0, 6.03, 35.98], [-6.02, 6.98, 7.37], [-6.03, 9.43, 8.21], [-8.03, 5.91, 8.8], [-4.03, 8.63, 10.18], [-6.03, 3.81, 11.28], [-6.03, 7.62, 11.94], [-6.03, 10.15, 13.03], [-8.04, 5.44, 14.49], [-4.02, 9.25, 14.96], [-6.03, 4.35, 15.99], [-6.03, 7.87, 17.24], [-6.03, 10.3, 18.27], [-8.04, 6.78, 18.74], [-4.02, 9.4, 20.2], [-6.03, 4.61, 21.29], [-6.03, 8.43, 21.94], [-6.03, 10.96, 23.02], [-8.04, 6.25, 24.48], [-4.02, 10.06, 24.95], [-6.03, 5.16, 25.98], [-6.03, 8.68, 27.23], [-6.03, 11.11, 28.26], [-4.02, 7.59, 28.73], [-4.02, 10.21, 30.19], [-6.1, 5.4, 31.27], [-6.05, 9.2, 31.91], [-8.12, 4.35, 33.1], [-7.97, 7.07, 34.56], [-5.71, 3.61, 35.54], [-5.81, 6.25, 35.98], [-12.05, 14.3, 7.37], [0.0, 2.1, 8.21], [0.01, 5.91, 8.8], [-12.07, 8.63, 10.18], [-12.06, 11.13, 11.28], [-0.0, 0.3, 11.94], [0.0, 2.82, 13.03], [0.0, 5.44, 14.49], [-12.06, 9.25, 14.96], [-12.06, 11.68, 15.99], [0.0, 0.54, 17.24], [0.0, 2.98, 18.27], [0.0, 6.78, 18.74], [-12.06, 9.4, 20.2], [-12.06, 11.93, 21.29], [0.0, 1.1, 21.94], [0.0, 3.63, 23.02], [0.0, 6.25, 24.48], [-12.06, 10.06, 24.95], [-12.06, 12.49, 25.98], [0.0, 1.35, 27.23], [0.0, 3.79, 28.26], [-12.06, 7.59, 28.73], [-12.06, 10.21, 30.19], [-11.97, 12.75, 31.24], [0.05, 1.87, 31.89], [0.1, 4.35, 33.03], [0.02, 7.09, 34.25], [-12.19, 10.89, 34.99], [1.76, 6.02, 36.01], [-2.0, 6.98, 7.37], [-4.02, 2.1, 8.21], [-4.01, 5.91, 8.8], [-2.01, 1.3, 10.18], [-2.01, 3.81, 11.28], [-2.01, 7.62, 11.94], [-4.02, 2.82, 13.03], [-4.02, 5.44, 14.49], [-2.01, 1.92, 14.96], [-2.01, 4.35, 15.99], [-2.01, 7.87, 17.24], [-4.02, 2.98, 18.27], [-4.02, 6.78, 18.74], [-2.01, 2.07, 20.2], [-2.01, 4.61, 21.29], [-2.01, 8.43, 21.94], [-4.02, 3.63, 23.02], [-4.02, 6.25, 24.48], [-2.01, 2.73, 24.95], [-2.01, 5.16, 25.98], [-2.01, 8.68, 27.23], [-4.02, 3.79, 28.26], [0.0, 7.59, 28.73], [-2.01, 2.88, 30.19], [-2.03, 5.44, 31.2], [-2.01, 9.25, 31.91], [-3.9, 4.5, 32.86], [-4.02, 7.2, 34.2], [-1.94, 3.55, 34.77], [-2.01, 6.05, 35.6], [-9.06, 5.94, 59.17], [-8.53, 11.77, 59.8], [-9.58, 7.97, 59.84], [-7.7, 9.5, 59.67], [-11.31, 10.41, 57.88], [-5.62, 7.09, 57.87], [-4.58, 10.66, 57.86], [-6.32, 9.22, 57.63], [-8.61, 5.94, 55.94], [-8.44, 11.57, 55.89], [-9.5, 8.14, 55.82], [-7.63, 9.42, 55.82], [-4.62, 10.66, 53.88], [-6.48, 9.36, 53.85], [-11.46, 10.36, 53.78], [-5.59, 7.15, 53.75], [-9.34, 7.99, 52.05], [-7.66, 9.5, 51.91], [-2.64, 8.28, 51.89], [-8.34, 11.66, 51.76], [-10.61, 8.37, 50.06], [-6.43, 9.14, 50.02], [-11.51, 10.58, 49.95], [-9.65, 11.88, 49.91], [-8.64, 5.78, 47.99], [-8.49, 11.8, 47.96], [-9.45, 7.92, 47.89], [-7.6, 9.59, 47.86], [-11.35, 10.43, 46.15], [-5.65, 7.06, 46.02], [-4.65, 10.72, 45.99], [-6.33, 9.21, 45.86], [-8.6, 5.93, 44.16], [-8.44, 11.58, 44.12], [-9.5, 8.13, 44.06], [-7.64, 9.44, 44.02], [-4.58, 10.63, 42.03], [-6.46, 9.36, 42.09], [-11.46, 10.33, 42.02], [-5.57, 7.15, 41.92], [-9.39, 8.05, 40.28], [-7.61, 9.43, 40.1], [-2.64, 8.25, 39.97], [-8.29, 11.61, 40.05], [-10.44, 8.32, 38.03], [-6.62, 9.12, 38.09], [-11.43, 10.58, 38.23], [-9.99, 12.17, 38.69], [-13.08, 10.83, 59.17], [-0.49, 2.01, 59.8], [0.47, 5.53, 59.84], [-11.72, 14.38, 59.67], [-1.26, 7.97, 57.88], [-9.64, 11.97, 57.87], [-10.61, 8.22, 57.86], [-12.35, 6.78, 57.63], [-12.63, 10.82, 55.94], [-0.4, 1.81, 55.89], [0.56, 5.7, 55.82], [-11.65, 14.31, 55.82], [-10.65, 8.22, 53.88], [-12.51, 6.91, 53.85], [-1.4, 7.92, 53.78], [-9.61, 12.03, 53.75], [0.71, 5.55, 52.05], [-11.69, 14.39, 51.91], [-8.68, 5.84, 51.89], [-0.3, 1.89, 51.76], [-0.56, 5.93, 50.06], [-12.46, 6.7, 50.02], [-1.46, 8.13, 49.95], [-1.61, 2.11, 49.91], [-12.66, 10.66, 47.99], [-0.45, 2.03, 47.96], [0.61, 5.48, 47.89], [-13.63, 7.15, 47.86], [-1.3, 7.99, 46.15], [-9.68, 11.95, 46.02], [-10.69, 8.28, 45.99], [-12.36, 6.77, 45.86], [-12.62, 10.81, 44.16], [-0.4, 1.81, 44.12], [0.55, 5.69, 44.06], [-11.66, 14.32, 44.02], [-10.66, 8.2, 42.11], [-12.5, 6.92, 42.11], [-1.45, 7.92, 41.97], [-9.63, 12.02, 41.98], [0.72, 5.55, 40.31], [-11.64, 14.32, 40.12], [-8.76, 5.91, 40.26], [-0.22, 1.85, 40.04], [-0.37, 5.79, 38.1], [-12.51, 6.91, 38.21], [-1.38, 8.04, 38.15], [-1.95, 2.26, 38.69], [-3.03, 8.39, 59.17], [-4.51, 6.89, 59.8], [-5.56, 3.09, 59.84], [-3.67, 4.61, 59.67], [-7.29, 5.52, 57.88], [-1.59, 2.2, 57.87], [-0.55, 5.78, 57.86], [-2.3, 4.34, 57.63], [-2.58, 8.38, 55.94], [-4.42, 6.69, 55.89], [-5.48, 3.26, 55.82], [-3.6, 4.54, 55.82], [-0.6, 5.78, 53.88], [-2.46, 4.47, 53.85], [-7.44, 5.48, 53.78], [-1.57, 2.26, 53.75], [-5.32, 3.11, 52.05], [-3.64, 4.62, 51.91], [-12.7, 10.72, 51.89], [-4.32, 6.77, 51.76], [-6.59, 3.49, 50.06], [-2.41, 4.26, 50.02], [-7.49, 5.69, 49.95], [-5.63, 6.99, 49.91], [-2.61, 8.22, 47.99], [-4.47, 6.91, 47.96], [-5.43, 3.04, 47.89], [-3.58, 4.71, 47.86], [-7.33, 5.55, 46.15], [-1.63, 2.18, 46.02], [-0.63, 5.84, 45.99], [-2.31, 4.33, 45.86], [-2.57, 8.37, 44.16], [-4.42, 6.7, 44.12], [-5.48, 3.25, 44.06], [-3.62, 4.55, 44.02], [-0.63, 5.79, 42.1], [-2.49, 4.49, 42.07], [-7.4, 5.45, 42.04], [-1.6, 2.27, 41.96], [-5.36, 3.08, 40.14], [-3.62, 4.56, 40.07], [-12.67, 10.74, 40.08], [-4.33, 6.72, 39.91], [-4.78, 10.68, 38.16], [-2.38, 4.34, 38.23], [-7.73, 5.58, 38.29], [-5.98, 7.0, 38.35]], "largest_force_eV_per_A": 0.038}, "notes_on_the_results": {"warnings": ["r²SCAN all but closes Cu₂SnS₃'s gap, so its edges are less sure.", "The joined cell has next to no gap in r²SCAN, so the offsets depend on how the states there are filled."]}, "run_times": ["structure search with the learned potential PET-MAD and D3 (264 atoms): 497 s on 16 vCPUs (AMD EPYC).", "r²SCAN+rVV10 potentials and edges of a bulk crystal in our DFT code, 2 runs (10 to 12 atoms): 6 to 27 s each on 16 vCPUs (AMD EPYC, Intel Xeon).", "HSE06 band edges of a bulk crystal in our DFT code, 2 runs (10 to 12 atoms): 19 to 27 s each on 16 vCPUs (AMD EPYC).", "r²SCAN+rVV10 relaxation of a slab in our DFT code, 5 runs (120 to 264 atoms): 283 to 2,569 s each on 16 vCPUs (Intel Xeon).", "r²SCAN+rVV10 single point of a slab in our DFT code, 2 runs (264 atoms): 593 to 776 s each on 60 vCPUs (Intel Xeon).", "r²SCAN+rVV10 single point of a slab in our DFT code, 3 runs (120 to 144 atoms): 219 to 371 s each on 16 vCPUs (Intel Xeon)."]}